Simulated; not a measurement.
{"material": "amorphous Al₆₈La₁₅Si₉Y₈ oxide", "family": "silicate, aluminate and oxynitride glasses", "design": {"Al": 68, "Mg": 0, "Sr": 0, "La": 15, "Y": 8, "Sc": 0, "Ta": 0, "Ti": 0, "nitrogen": 0}, "nominal_atomic_percent": {"Al": 26.72, "La": 5.89, "Si": 3.54, "Y": 3.14, "O": 60.71}, "method": "One small cell of this glass, which a learned potential quenched from the melt. r²SCAN in the DFT code relaxed the atoms without spin, in a cell whose volume the potential had set, and HSE06 was run on the result. A gap lies between a cell's highest filled and lowest empty levels at Γ, so tail and defect states count. The formation energy is from the elements' crystals and O₂ and N₂ molecules, with no correction. The quench is many orders of magnitude faster than any real melt's, and the glass has no hydrogen or pores, so a deposited film may be denser or lighter. This composition may crystallise or unmix when it is really melted.", "check_against_measurements": "None of these values has been checked against measurements.", "atoms_in_the_cell": {"Al": 21, "La": 4, "O": 48, "Si": 3, "Y": 3}, "shows_crystalline_order": false, "formation_energy_ev_per_atom": -3.282, "r2scan_gap_ev": 4.277, "hse06_gap_ev": 5.33, "relaxation": {"converged": true, "steps": 7, "energy_change_ev": -0.081, "largest_force_left_ev_per_angstrom": 0.048}, "structure_from_the_learned_potential": {"cubic_cell_side_angstrom": 10.062, "positions_angstrom": {"Al": [[0.944, 4.016, 2.668], [6.866, 3.553, 2.39], [2.403, 9.744, 9.104], [1.251, 6.802, 1.96], [0.183, 4.28, 7.844], [0.794, 1.246, 4.292], [9.29, 3.532, 5.154], [7.645, 0.735, 1.853], [2.197, 1.949, 7.204], [2.393, 9.839, 2.324], [8.711, 8.909, 4.166], [1.987, 4.408, 0.061], [0.795, 7.115, 8.969], [8.844, 8.244, 0.972], [7.23, 1.248, 4.944], [8.597, 6.152, 3.533], [6.616, 6.583, 1.191], [4.961, 4.08, 0.243], [2.193, 4.557, 5.463], [6.422, 4.157, 5.167], [9.44, 0.749, 7.049]], "La": [[4.451, 6.987, 8.573], [4.196, 6.942, 3.956], [6.048, 1.075, 8.43], [1.277, 8.259, 5.983]], "O": [[7.625, 0.217, 3.564], [6.188, 7.972, 5.087], [5.361, 5.781, 0.275], [8.958, 9.972, 1.052], [0.689, 0.073, 8.295], [8.605, 2.035, 5.763], [8.546, 4.375, 8.078], [6.406, 5.806, 7.592], [2.29, 1.231, 3.397], [4.162, 9.938, 2.397], [2.146, 8.074, 2.797], [6.492, 2.708, 4.051], [0.341, 7.492, 0.576], [0.073, 2.845, 3.761], [2.266, 7.997, 8.507], [7.953, 2.431, 1.649], [1.079, 5.368, 8.897], [4.988, 4.839, 4.52], [2.363, 4.208, 3.712], [8.069, 4.76, 4.755], [0.961, 3.331, 1.046], [0.239, 9.679, 3.981], [9.818, 7.351, 7.617], [5.832, 8.732, 7.515], [5.177, 3.389, 1.848], [8.47, 7.779, 2.647], [3.3, 0.867, 8.084], [0.994, 1.156, 6.058], [6.424, 3.369, 6.717], [0.483, 4.361, 6.086], [3.488, 3.903, 9.464], [2.329, 5.646, 1.272], [2.991, 3.073, 6.039], [4.237, 8.995, 9.915], [1.838, 0.176, 0.678], [8.563, 9.544, 6.054], [5.562, 7.83, 1.927], [7.299, 5.344, 2.346], [3.787, 8.745, 5.673], [6.261, 3.486, 9.228], [9.0, 7.255, 4.936], [2.546, 6.26, 5.679], [7.629, 7.424, 0.046], [6.261, 0.223, 0.865], [5.805, 0.598, 5.788], [1.0, 2.793, 8.283], [0.132, 5.627, 2.847], [8.325, 1.212, 8.391]], "Si": [[6.943, 4.296, 7.968], [5.347, 9.078, 5.956], [5.049, 9.248, 1.257]], "Y": [[0.008, 1.48, 9.993], [3.997, 2.735, 3.756], [7.823, 7.488, 6.847]]}}, "structure_relaxed_by_dft": {"cubic_cell_side_angstrom": 10.062, "positions_angstrom": {"Al": [[0.927, 3.994, 2.674], [6.837, 3.563, 2.385], [2.377, 9.749, 9.103], [1.257, 6.821, 1.963], [0.193, 4.283, 7.842], [0.767, 1.23, 4.303], [9.277, 3.528, 5.176], [7.646, 0.754, 1.872], [2.184, 1.948, 7.179], [2.384, 9.837, 2.333], [8.684, 8.898, 4.181], [2.023, 4.452, 0.09], [0.805, 7.114, 8.981], [8.843, 8.263, 0.974], [7.207, 1.275, 4.936], [8.599, 6.15, 3.524], [6.64, 6.62, 1.188], [4.969, 4.114, 0.226], [2.2, 4.552, 5.439], [6.391, 4.153, 5.183], [9.431, 0.717, 7.066]], "La": [[4.463, 7.006, 8.585], [4.211, 6.959, 3.929], [6.027, 1.042, 8.464], [1.26, 8.25, 5.957]], "O": [[7.609, 0.222, 3.578], [6.253, 7.985, 5.062], [5.38, 5.812, 0.282], [8.953, 9.993, 1.065], [0.635, 0.046, 8.35], [8.605, 2.012, 5.76], [8.546, 4.363, 8.03], [6.396, 5.776, 7.567], [2.266, 1.234, 3.401], [4.15, 9.935, 2.409], [2.14, 8.08, 2.833], [6.454, 2.714, 4.046], [0.343, 7.517, 0.584], [0.062, 2.841, 3.778], [2.274, 8.001, 8.521], [7.947, 2.449, 1.669], [1.083, 5.361, 8.912], [4.966, 4.841, 4.53], [2.369, 4.203, 3.684], [8.049, 4.751, 4.767], [1.019, 3.333, 1.05], [0.209, 9.677, 3.962], [9.859, 7.322, 7.604], [5.864, 8.717, 7.503], [5.152, 3.403, 1.829], [8.449, 7.776, 2.641], [3.261, 0.876, 8.088], [0.99, 1.1, 6.066], [6.415, 3.333, 6.725], [0.495, 4.355, 6.078], [3.505, 3.984, 9.424], [2.367, 5.712, 1.261], [2.979, 3.054, 6.004], [4.266, 9.026, 9.92], [1.832, 0.176, 0.686], [8.612, 9.488, 6.073], [5.593, 7.862, 1.938], [7.284, 5.354, 2.352], [3.833, 8.718, 5.657], [6.284, 3.501, 9.247], [9.034, 7.236, 4.928], [2.534, 6.255, 5.644], [7.643, 7.445, 0.025], [6.254, 0.262, 0.889], [5.819, 0.582, 5.796], [0.97, 2.768, 8.255], [0.138, 5.62, 2.838], [8.288, 1.18, 8.389]], "Si": [[6.938, 4.277, 7.959], [5.389, 9.054, 5.943], [5.062, 9.266, 1.269]], "Y": [[0.018, 1.468, 9.987], [3.967, 2.712, 3.746], [7.852, 7.455, 6.864]]}}, "run_times": ["a learned potential's quench at 7 K/ps in LAMMPS, 4 melts to a run, 4 runs (397 to 402 atoms): 4,722 to 5,961 s each on 4 vCPUs (AMD EPYC).", "a learned potential's quench of 6 small cells in LAMMPS (79 atoms): 368 s on 4 vCPUs (AMD EPYC).", "r²SCAN relaxation, 6 runs (79 to 81 atoms): 29 to 108 s each on 16 vCPUs (AMD EPYC, Intel Xeon).", "r²SCAN single point, 6 runs (79 to 81 atoms): 6 to 14 s each on 16 vCPUs (AMD EPYC, Intel Xeon).", "HSE06 single point, 6 runs (79 to 81 atoms): 22 to 42 s each on 16 vCPUs (AMD EPYC, Intel Xeon)."]}